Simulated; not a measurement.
{"material": "P6₃mc ZnO(11-20) on I4/mmm BaO₂(001)", "family": "junctions of semiconductors and insulators", "design": {"substrate": "BaO2", "film": "ZnO", "fit": 1}, "method": "One abrupt interface between two stoichiometric slabs in vacuum, at 0 K, with the film strained to the substrate. Indices are on the axes of each space group's standard setting. Each crystal was relaxed beforehand in r²SCAN+rVV10 in VASP. The learned potential PET-MAD ranked its faces and endings, and with D3 chose the arrangement, and but for magnetic metals and some other magnets set the film's thinning and inner displacements and each slab's far face, which DFT holds as they are. r²SCAN+rVV10 in our DFT code (PAW, 480 eV, dipole correction) relaxed up to 6 Å on each side of the interface, and the same atoms of each slab alone, for up to three pairs of endings. The values are those of the pair with the highest work of separation less the cost of its two cuts, which is the potential's less what the bare slabs gain in DFT. Band edges are those of the unstrained bulk crystals in HSE06, plus any spin–orbit shift from r²SCAN in VASP, lined up by the atoms' potentials in each slab's middle, and followed to the interface along any field there.", "check_against_measurements": {"summary": "The valence offsets were compared with published measurements on 103 pairs, whatever face was measured, and the conduction offsets on 40, many of them derived from measured gaps. They were 0.91 and 0.93 eV off (root mean square). Half of the valence offsets were within 0.38 eV, but 19 missed by over 1 eV, and the worst by 3.9 eV. Sorted afterwards, those with a face that is said to be made neutral by a partly filled plane, or with a warning of a field, did no better than predicting no change, and those with a gap of over 6 eV were about 1.2 eV off. The work and the dipole are unchecked. About a fifth of the library was added after this comparison: most of its magnets, ordered alloys and semimetals, every crystal of over 24 atoms, and those with Pr, Nd or a noble gas.", "properties": {"valence offset": {"bar": "missed, with a mean error in a change of 0.92 eV, against a bar of 0.35 and 1.76 for predicting no change", "least_change_taken_as_resolved": "0.95 eV"}, "conduction offset": {"bar": "missed, with a mean error in a change of 0.70 eV, against a bar of 0.35 and 1.42 for predicting no change", "least_change_taken_as_resolved": "0.95 eV"}}}, "known_limit": "Our DFT code often warns that a k-mesh, which is shifted off Γ, lacks the crystal's symmetry. For 107 bulk crystals with that warning, the HSE06 gaps were within 0.1 eV of VASP's. Its effect on the slabs is untested.", "warnings": ["Nothing tests how far the two crystals would react in time, or whether this interface could be grown. Other faces, endings or oxygen contents can give very different values."], "substrate": {"formula": "BaO2", "space_group": "I4/mmm", "lattice_lengths_A": [3.79, 3.79, 6.813], "face": "(001)", "cells_in_the_ending": 1, "outer_planes_before_relaxing": "O, Ba at 0.7 Å, O at 1.5 Å", "on_the_relaxed_bare_face": "each element's outermost atom lies at a depth of 0.0 Å for O and 0.8 Å for Ba", "hse06_gap_eV": 3.86, "r2scan_rvv10_gap_without_spin_orbit_coupling_eV": 2.68, "spin_orbit_coupling_included": true, "bare_ionisation_energy_eV": 5.54, "bare_electron_affinity_eV": 1.68}, "film": {"formula": "ZnO", "space_group": "P6_3mc", "lattice_lengths_A": [3.232, 3.232, 5.202], "face": "(11-20)", "cells_in_the_ending": 1, "outer_planes_before_relaxing": "Zn₂O₂, Zn₂O₂ at 1.6 Å", "on_the_relaxed_bare_face": "each element's outermost atom lies at a depth of 0.0 Å for O and 0.2 Å for Zn", "note": "The lattice lengths are the unstrained crystal's, and the bare levels the strained film's.", "hse06_gap_eV": 2.52, "r2scan_rvv10_gap_without_spin_orbit_coupling_eV": 1.19, "spin_orbit_coupling_included": true, "bare_ionisation_energy_eV": 7.17, "bare_electron_affinity_eV": 4.65}, "fit": "1 cell of ZnO(11-20) on 2 of BaO₂(001), with [1-100] along [110], in 28.7 Å² and 92 atoms; the film is strained by +3.0% and −4.2% in the plane and +1.0% along its normal", "values": {"valence_offset_eV": 0.14, "conduction_offset_eV": -1.19, "work_of_separation_J_per_m2": 1.29, "shortest_distance_across_A": 2.1, "interface_dipole_eV": 1.77, "alignment": "between types I and II, as the two valence edges are nearly level"}, "standard_errors": {}, "definitions": {"valence_offset_eV": "The film's valence edge less the substrate's.", "conduction_offset_eV": "The film's conduction edge less the substrate's.", "work_of_separation_J_per_m2": "The energy to part the interface into two relaxed slabs, with the film still strained.", "shortest_distance_across_A": "The shortest distance between an atom of the substrate and one of the film.", "interface_dipole_eV": "How far joining raises the film's levels against the substrate's, from where a common vacuum level puts them."}, "search": ["the learned potential PET-MAD, with D3's dispersion, relaxed 32 placings, and has a work of separation of 1.30 J/m² for this one", "BaO₂ ends, before relaxing and in one cell of its face, in O, Ba at 0.7 Å, O at 1.5 Å", "ZnO ends, before relaxing and in one cell of its face, in Zn₂O₂, Zn₂O₂ at 1.6 Å"], "other_endings": [], "bonding": "shortest distance across 2.10 Å (Zn–O, the film's atom first); contacts within 1.17 times their covalent radii and 0.7 Å of both atoms' shortest: Zn–O 7.0 per nm² at 2.10 Å, O–Ba 7.0 per nm² at 2.63 Å", "structure": {"cell_A": [[3.79, 3.79, 0.0], [-3.79, 3.79, 0.0], [0.0, 0.0, 56.0]], "symbols": "O Ba O O Ba O O Ba O O Ba O O Ba O O Ba O O Ba O O Ba O O Ba O O Ba O O Ba O O Ba O Zn Zn O O Zn Zn O O Zn Zn O O Zn Zn O O Zn Zn O O Zn Zn O O Zn Zn O O Zn Zn O O Zn Zn O O Zn Zn O O Zn Zn O O Zn Zn O O Zn Zn O O Zn Zn O O", "substrate_atoms": 36, "positions_from_the_learned_potential_A": [[-0.0, 7.57, 7.25], [-1.9, 5.67, 8.01], [-0.01, 7.57, 8.74], [1.89, 1.9, 10.64], [-0.0, 7.57, 11.39], [1.9, 1.9, 12.12], [3.79, 3.79, 14.04], [1.9, 1.9, 14.78], [0.0, 0.0, 15.53], [1.9, 1.9, 17.45], [0.0, 0.0, 18.19], [1.9, 1.9, 18.94], [3.79, 3.79, 20.85], [-1.89, 5.68, 21.6], [-3.79, 3.79, 22.34], [1.88, 1.96, 24.31], [0.0, 0.03, 25.01], [-1.89, 5.54, 25.79], [-0.0, 3.78, 7.25], [1.89, 5.67, 8.01], [-0.01, 3.78, 8.74], [1.89, 5.69, 10.64], [-0.0, 3.78, 11.39], [-1.9, 1.9, 12.12], [-0.0, 3.79, 14.04], [-1.9, 1.9, 14.78], [0.0, 3.79, 15.53], [1.9, 5.69, 17.45], [0.0, 3.79, 18.19], [-1.9, 1.9, 18.94], [-0.0, 3.79, 20.85], [1.9, 5.68, 21.6], [0.0, 3.79, 22.34], [1.84, 5.72, 24.32], [-0.02, 3.79, 25.01], [-1.73, 1.91, 25.8], [-0.92, 3.78, 48.52], [0.02, 0.93, 48.51], [-2.0, 5.27, 48.75], [-1.47, 2.01, 48.75], [1.22, 5.69, 47.16], [1.9, 2.58, 47.16], [-0.1, 7.16, 47.12], [0.43, 3.9, 47.12], [-0.66, 3.82, 45.47], [-0.03, 0.67, 45.47], [-2.02, 5.26, 45.5], [-1.46, 2.03, 45.5], [1.26, 5.72, 43.86], [1.86, 2.54, 43.86], [-0.13, 7.13, 43.86], [0.46, 3.93, 43.86], [-0.64, 3.83, 42.23], [-0.03, 0.64, 42.23], [-2.02, 5.24, 42.23], [-1.44, 2.03, 42.23], [1.26, 5.72, 40.6], [1.86, 2.54, 40.6], [-0.13, 7.13, 40.6], [0.46, 3.93, 40.6], [-0.64, 3.83, 38.97], [-0.03, 0.64, 38.97], [-2.02, 5.24, 38.97], [-1.44, 2.03, 38.97], [1.26, 5.72, 37.33], [1.86, 2.54, 37.33], [-0.13, 7.13, 37.33], [0.46, 3.93, 37.33], [-0.64, 3.83, 35.7], [-0.03, 0.64, 35.7], [-2.02, 5.24, 35.7], [-1.44, 2.03, 35.7], [1.26, 5.72, 34.07], [1.86, 2.54, 34.07], [-0.13, 7.13, 34.07], [0.46, 3.93, 34.07], [-0.64, 3.83, 32.45], [-0.03, 0.65, 32.45], [-2.02, 5.24, 32.44], [-1.44, 2.03, 32.44], [1.24, 5.72, 30.83], [1.87, 2.56, 30.83], [-0.12, 7.15, 30.82], [0.45, 3.92, 30.82], [-0.66, 3.82, 29.18], [-0.02, 0.67, 29.18], [-2.01, 5.25, 29.19], [-1.45, 2.02, 29.19], [1.12, 5.7, 27.68], [1.89, 2.68, 27.68], [-0.11, 7.16, 27.59], [0.43, 3.91, 27.59]], "relaxed_positions_A": [[-0.0, 7.57, 7.25], [-1.9, 5.67, 8.01], [-0.01, 7.57, 8.74], [1.89, 1.9, 10.64], [-0.0, 7.57, 11.39], [1.9, 1.9, 12.12], [3.79, 3.79, 14.04], [1.9, 1.9, 14.78], [0.0, 0.0, 15.53], [1.9, 1.9, 17.45], [0.0, 0.0, 18.19], [1.9, 1.9, 18.94], [3.79, 3.79, 20.85], [-1.89, 5.68, 21.6], [-3.79, 3.79, 22.33], [1.87, 1.96, 24.33], [-0.0, 0.03, 25.0], [-1.89, 5.51, 25.8], [-0.0, 3.78, 7.25], [1.89, 5.67, 8.01], [-0.01, 3.78, 8.74], [1.89, 5.69, 10.64], [-0.0, 3.78, 11.39], [-1.9, 1.9, 12.12], [0.0, 3.79, 14.04], [-1.9, 1.9, 14.78], [0.0, 3.79, 15.53], [1.9, 5.69, 17.45], [0.0, 3.79, 18.19], [-1.9, 1.9, 18.94], [0.0, 3.79, 20.85], [1.9, 5.68, 21.6], [0.0, 3.79, 22.33], [1.84, 5.72, 24.33], [-0.02, 3.8, 25.0], [-1.71, 1.9, 25.81], [-0.93, 3.79, 48.52], [0.01, 0.94, 48.51], [-2.0, 5.28, 48.75], [-1.47, 2.02, 48.75], [1.21, 5.7, 47.16], [1.89, 2.59, 47.16], [-0.11, 7.16, 47.12], [0.43, 3.91, 47.12], [-0.67, 3.83, 45.47], [-0.03, 0.67, 45.47], [-2.02, 5.27, 45.5], [-1.46, 2.03, 45.5], [1.25, 5.73, 43.86], [1.86, 2.55, 43.86], [-0.13, 7.14, 43.86], [0.45, 3.93, 43.86], [-0.64, 3.84, 42.23], [-0.04, 0.65, 42.23], [-2.03, 5.24, 42.23], [-1.45, 2.04, 42.23], [1.25, 5.73, 40.6], [1.86, 2.55, 40.6], [-0.13, 7.14, 40.6], [0.45, 3.93, 40.6], [-0.64, 3.84, 38.97], [-0.04, 0.65, 38.97], [-2.03, 5.24, 38.97], [-1.45, 2.04, 38.97], [1.25, 5.73, 37.33], [1.86, 2.55, 37.33], [-0.13, 7.14, 37.33], [0.45, 3.93, 37.33], [-0.64, 3.84, 35.7], [-0.04, 0.65, 35.7], [-2.03, 5.24, 35.7], [-1.45, 2.04, 35.7], [1.25, 5.73, 34.07], [1.86, 2.55, 34.07], [-0.13, 7.14, 34.07], [0.45, 3.93, 34.07], [-0.65, 3.84, 32.44], [-0.04, 0.66, 32.44], [-2.03, 5.24, 32.44], [-1.44, 2.04, 32.44], [1.24, 5.73, 30.82], [1.87, 2.56, 30.82], [-0.13, 7.15, 30.82], [0.44, 3.93, 30.82], [-0.66, 3.82, 29.18], [-0.02, 0.67, 29.18], [-2.01, 5.25, 29.19], [-1.45, 2.02, 29.19], [1.13, 5.71, 27.67], [1.88, 2.67, 27.67], [-0.11, 7.16, 27.59], [0.43, 3.91, 27.59]], "largest_force_eV_per_A": 0.068}, "run_times": ["structure search with the learned potential PET-MAD and D3 (92 atoms): 186 s on 16 vCPUs (AMD EPYC).", "r²SCAN+rVV10 potentials and edges of a bulk crystal in our DFT code, 2 runs (3 to 4 atoms): 4 s each on 16 vCPUs (AMD EPYC, Intel Xeon).", "HSE06 band edges of a bulk crystal in our DFT code, 2 runs (3 to 4 atoms): 8 to 13 s each on 16 vCPUs (AMD EPYC, Intel Xeon).", "r²SCAN+rVV10 relaxation of a slab in our DFT code, 3 runs (36 to 92 atoms): 27 to 212 s each on 16 vCPUs (AMD EPYC, Intel Xeon).", "r²SCAN+rVV10 single point of a slab in our DFT code, 3 runs (36 to 92 atoms): 11 to 199 s each on 16 vCPUs (AMD EPYC, Intel Xeon)."]}